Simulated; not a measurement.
{"formula": "Ti3Ni5P4", "space_group": "Pm", "property": "orbital make-up of the electronic states", "method": {"name": "r²SCAN, with Löwdin's projections of the states", "program": "our DFT code", "known_error": "In our tests on 61 crystals, our DFT code and VASP agreed within 0.05 eV on a centre and 1 point on a share nine times in ten, but another choice of orbitals often changes a share by 10 to 60% of itself, and typically moves a centre by 0.1 eV, or by 0.3 for an early metal's d and 0.7 for a metal's p."}, "notes": ["Our DFT code projects the states on free atoms' orbitals, made orthogonal by Löwdin's method, and our own script averages over energy, so counts and shares are approximate.", "A shell's centre is the mean energy of the middle 80% of its filled states, over all its element's atoms, and its marks are the means around their 10% and 90% points. Its count includes its share of the bonds, so a formally empty shell has one too.", "Energies are from the Fermi level, and states are counted down to −12 eV, or −17 for Ti 3d and P 3p. A shell may have gaps between its marks, so its centre is a mean and needn't be a level. Weight in a distant band can pull a mark far out, and the centre too.", "Densities of states are of both spins, and are converged to about 5%, except beside narrow peaks and in dips. Those at the Fermi level are averaged over about 0.1 eV, so beside a steep edge they take in its tail.", "The rest of the states lies in shells that aren't named, such as most elements' outer s, or in no orbital, as between the atoms. Most metals' empty p shells aren't projected on, so their neighbours' counts and shares take in part of that weight."], "structure": {"cell": {"a": 5.93, "b": 3.555, "c": 6.832, "beta": 90.46}, "sites": [["Ti", "1a", 0, 0, 0], ["Ti", "1a", 0.4967, 0, 0.8492], ["Ti", "1b", 0.5506, 0.5, 0.4936], ["Ni", "1a", 0.3872, 0, 0.2373], ["Ni", "1a", 0.8833, 0, 0.6057], ["Ni", "1b", 0.0561, 0.5, 0.3321], ["Ni", "1b", 0.1683, 0.5, 0.7309], ["Ni", "1b", 0.6703, 0.5, 0.1151], ["P", "1a", 0.2544, 0, 0.5429], ["P", "1a", 0.7742, 0, 0.2959], ["P", "1b", 0.2888, 0.5, 0.0545], ["P", "1b", 0.7911, 0.5, 0.801]], "relaxed_in": "r²SCAN", "starting_structure": "a guess, made by putting other elements into another crystal's structure, and relaxing or resizing it with learned potentials"}, "values": {"filled_shells": {"Ti 3d": {"electrons_per_atom": 3.1, "centre_eV": -2.68, "lower_mark_eV": -7.1, "upper_mark_eV": -0.5}, "Ni 3d": {"electrons_per_atom": 8.8, "centre_eV": -2.65, "lower_mark_eV": -4.8, "upper_mark_eV": -1.0}, "P 3p": {"electrons_per_atom": 3.9, "centre_eV": -5.44, "lower_mark_eV": -7.4, "upper_mark_eV": -2.2}}, "states_at_the_fermi_level_per_eV_per_atom": 0.46, "mean_states_per_eV_per_atom_in_ranges_from_the_fermi_level": {"−1.5 to 0 eV": 0.65, "−0.3 to 0 eV": 0.35, "0 to 0.3 eV": 0.58, "0 to 1.5 eV": 0.6}, "shares_at_the_fermi_level_percent": {"Ti 3d": 49, "Ni 3d": 36, "P 3p": 9, "the rest": 6}, "states_at_the_fermi_level_per_eV_per_atom_of_its_element": {"Ti 3d": 0.9, "Ni 3d": 0.39, "P 3p": 0.12}}, "ground_state": {"method": "r²SCAN", "program": "our DFT code", "energy_above_hull_meV_per_atom": 9, "magnetic_order": "none"}, "notes_on_the_results": {"notes": ["Within 1.5 eV of the Fermi level the density of states, per eV and atom and averaged over about 0.1 eV, is highest (1.05) at −0.65 eV. Within 1.5 eV of the Fermi level it is lowest (0.34) at −0.10 eV."]}, "run_times": {"this_property": ["Our DFT code, r²SCAN single point with density of states (12 atoms, 300 k-points, 2,090-point k-mesh for the density of states): 1.7 min on 16 vCPUs (AMD EPYC)."]}}